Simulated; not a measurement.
{"material": "Im-3m W(100) on R-3m Ba₃Nb₂O₈(01-12)", "family": "metals on semiconductors and insulators", "design": {"substrate": "Ba3Nb2O8", "film": "W", "fit": 1}, "method": "One abrupt interface between two stoichiometric slabs in vacuum, at 0 K, with the film strained to the substrate. Indices are on the axes of each space group's standard setting. Each crystal was relaxed beforehand in r²SCAN+rVV10 in VASP. The learned potential PET-MAD ranked its faces and endings, and with D3 chose the arrangement, and but for magnetic metals and some other magnets set the film's thinning and inner displacements and each slab's far face, which DFT holds as they are. r²SCAN+rVV10 in our DFT code (PAW, 480 eV, dipole correction) relaxed up to 6 Å on each side of the interface, and the same atoms of each slab alone, for up to three pairs of endings. The values are those of the pair with the highest work of separation less the cost of its two cuts, which is the potential's less what the bare slabs gain in DFT. Band edges are those of the unstrained bulk crystals in HSE06, plus any spin–orbit shift from r²SCAN in VASP, lined up by the atoms' potentials in each slab's middle, and followed to the interface along any field there.", "check_against_measurements": {"summary": "The barriers were compared with published measurements on 249 pairs, whatever face was measured and with a pair's two barriers related by its measured gap, and were 0.45 eV off for electrons and 0.53 for holes (root mean square), with the largest misses on wide gaps. Their differences between two substrates under one metal beat predicting none, though for electrons only narrowly without the gaps of over 5 eV, but those between two metals on one substrate didn't: they were 0.44 eV off against 0.38, though 70% of those measured at 0.2 eV or more had the right sign. The works were compared with those of 62 pairs, mostly from liquid drops on ceramics or glass and then raised by 28% (the median by which the solid metals' calculated surface energies exceed their liquids' measured surface tensions), and were 0.76 J/m² too high on average, most of all on nitrides, SiC and diamond, and their differences were worse than predicting none (1.04 against 0.54 J/m²). The dipole is unchecked. Where two metals' barriers were calculated to differ by 0.65 eV or more, the measured difference was typically a third of that, so a ranking of metals is the calculation's, and may not hold in real contacts. The 25 electron barriers that were calculated at 0.6 eV or less, with 1.5 eV or more for holes, were 0.5 eV too low on average. About a fifth of the library was added after this comparison: most of its magnets, ordered alloys and semimetals, every crystal of over 24 atoms, and those with Pr, Nd or a noble gas. Eleven electron barriers with those metals, seven of them Cr's, were then 0.77 eV off, or 0.43 without Cr on BN, which was 2.2 eV too low. Three more were stopped unfinished.", "properties": {"electron barrier": {"bar": "missed, with an error in a change of substrate of 0.63 eV, against a bar of 0.40 and 1.31 for predicting no change", "least_change_taken_as_resolved": "0.65 eV"}, "hole barrier": {"bar": "missed, with an error in a change of substrate of 0.80 eV, against a bar of 0.40 and 1.71 for predicting no change", "least_change_taken_as_resolved": "0.8 eV"}}, "failed": {"a barrier's change between two metals on one substrate": "an error of 0.44 eV, against a bar of 0.40 and 0.38 for predicting no change", "work of separation": "an error in a change of 1.04 J/m², against a bar of 0.45 and 0.54 for predicting no change"}}, "known_limit": "Against measurements of liquid metals on crystals with a gap, this method's works of separation did worse than predicting no change. They are those of ideal, clean faces, and can be many times the measured ones, above all on diamond, SiC and nitrides. Our DFT code often warns that a k-mesh, which is shifted off Γ, lacks the crystal's symmetry. For 107 bulk crystals with that warning, the HSE06 gaps were within 0.1 eV of VASP's. Its effect on the slabs is untested.", "warnings": ["Nothing tests how far the two crystals would react in time, or whether this interface could be grown. Other faces, endings or oxygen contents can give very different values."], "substrate": {"formula": "Ba3Nb2O8", "space_group": "R-3m", "lattice_lengths_A": [6.006, 6.006, 21.349], "face": "(01-12)", "cells_in_the_ending": 1, "outer_planes_before_relaxing": "O, BaO at 0.4 Å, Nb at 1.3 Å, BaO₂ at 2.1 Å", "on_the_relaxed_bare_face": "each element's outermost atom lies at a depth of 0.0 Å for O, 0.6 Å for Ba and 1.4 Å for Nb", "hse06_gap_eV": 6.19, "r2scan_rvv10_gap_without_spin_orbit_coupling_eV": 5.24, "spin_orbit_coupling_included": true, "bare_ionisation_energy_eV": 6.84, "bare_electron_affinity_eV": 0.65}, "film": {"formula": "W", "space_group": "Im-3m", "lattice_lengths_A": [3.159, 3.159, 3.159], "face": "(100)", "cells_in_the_ending": 1, "outer_planes_before_relaxing": "W, W at 1.6 Å", "note": "The lattice lengths are the unstrained crystal's, and the bare levels the strained film's.", "bare_work_function_eV": 4.49}, "fit": "10 cells of W(100) on 2 of Ba₃Nb₂O₈(01-12), with [001] along [2-1-10], in 95.1 Å² and 184 atoms; the film is strained by +0.2% and −4.9% in the plane and +2.0% along its normal", "values": {"electron_barrier_eV": 1.93, "hole_barrier_eV": 4.26, "work_of_separation_J_per_m2": 1.42, "shortest_distance_across_A": 1.95, "interface_dipole_eV": 1.9}, "standard_errors": {}, "definitions": {"electron_barrier_eV": "The substrate's conduction edge less the Fermi level.", "hole_barrier_eV": "The Fermi level less the substrate's valence edge.", "work_of_separation_J_per_m2": "The energy to part the interface into two relaxed slabs, with the film still strained.", "shortest_distance_across_A": "The shortest distance between an atom of the substrate and one of the film.", "interface_dipole_eV": "How far joining raises the film's levels against the substrate's, from where a common vacuum level puts them."}, "search": ["the learned potential PET-MAD, with D3's dispersion, relaxed 32 placings, and has a work of separation of 1.39 J/m² for this one", "Ba₃Nb₂O₈ ends, before relaxing and in one cell of its face, in O, BaO at 0.4 Å, Nb at 1.3 Å, BaO₂ at 2.1 Å"], "other_endings": [], "bonding": "shortest distance across 1.95 Å (W–O, the film's atom first); contacts within 1.17 times their covalent radii and 0.7 Å of both atoms' shortest: W–O 5.3 per nm² at 1.95–2.14 Å, W–Nb 1.1 per nm² at 2.75 Å, W–Ba 5.3 per nm² at 2.80–4.07 Å", "structure": {"cell_A": [[6.006, 0.0, 0.0], [0.0, 15.832, 0.0], [0.0, 0.0, 44.8]], "symbols": "O Ba O Nb O O Ba O O Nb O Ba O O Ba O Nb O O Ba O O Nb O Ba O O Ba O Nb O O Ba O O Nb O Ba O O Ba O Nb O O Ba O O Nb O Ba O O Ba O Nb O O Ba O O Nb O Ba O O Ba O Nb O O Ba O O Nb O Ba O O Ba O Nb O O Ba O O Nb O Ba O O Ba O Nb O O Ba O O Nb O Ba O W W W W W W W W W W W W W W W W W W W W W W W W W W W W W W W W W W W W W W W W W W W W W W W W W W W W W W W W W W W W W W W W W W W W W W W W W W W W W W W W", "substrate_atoms": 104, "positions_from_the_learned_potential_A": [[5.46, 5.89, 6.67], [3.14, 4.95, 7.25], [5.46, 0.85, 7.64], [5.96, 7.05, 8.01], [1.66, 3.4, 8.84], [4.47, 3.59, 8.97], [3.26, 1.13, 9.12], [4.79, 6.67, 9.42], [1.79, 6.82, 8.47], [0.08, 3.26, 9.82], [5.94, 1.65, 10.72], [3.02, 5.16, 10.86], [0.24, 4.55, 11.14], [2.93, 7.82, 11.47], [6.0, 7.22, 11.83], [3.04, 2.88, 12.03], [3.0, 1.22, 12.79], [4.51, 5.68, 13.51], [1.5, 5.68, 13.51], [0.0, 3.36, 13.68], [1.5, 1.04, 13.85], [4.51, 1.04, 13.85], [3.0, 5.5, 14.56], [3.0, 3.85, 15.37], [6.01, 7.45, 15.54], [3.0, 6.83, 15.85], [0.0, 2.17, 16.18], [3.0, 1.55, 16.49], [6.01, 5.15, 16.66], [0.0, 3.49, 17.47], [1.51, 0.05, 18.18], [4.5, 0.05, 18.18], [3.0, 5.64, 18.35], [4.5, 3.31, 18.53], [1.51, 3.31, 18.53], [0.0, 7.78, 19.24], [0.05, 6.07, 19.91], [3.0, 1.77, 20.18], [6.0, 1.16, 20.61], [2.98, 4.39, 20.87], [6.0, 3.84, 21.07], [3.27, 7.37, 21.33], [3.01, 5.73, 22.14], [4.65, 2.22, 23.34], [1.63, 2.21, 23.29], [0.11, 15.8, 23.09], [1.38, 5.69, 23.02], [4.56, 5.47, 23.12], [3.13, 1.84, 24.32], [3.17, 15.76, 24.6], [0.15, 4.03, 24.56], [3.07, 3.77, 25.41], [5.46, 13.81, 6.67], [3.14, 12.86, 7.25], [5.46, 8.77, 7.64], [5.96, 14.97, 8.01], [1.66, 11.31, 8.84], [4.47, 11.51, 8.97], [3.26, 9.05, 9.12], [4.79, 14.59, 9.42], [1.79, 14.74, 8.47], [0.08, 11.17, 9.82], [5.94, 9.57, 10.72], [3.02, 13.07, 10.86], [0.24, 12.46, 11.14], [2.93, 15.74, 11.47], [6.0, 15.13, 11.83], [3.04, 10.8, 12.03], [3.0, 9.13, 12.79], [4.51, 13.6, 13.51], [1.5, 13.6, 13.51], [0.0, 11.28, 13.68], [1.5, 8.95, 13.85], [4.51, 8.95, 13.85], [3.0, 13.42, 14.56], [3.0, 11.77, 15.37], [6.01, 15.37, 15.54], [3.0, 14.74, 15.85], [0.0, 10.09, 16.18], [3.0, 9.46, 16.49], [6.01, 13.06, 16.66], [0.0, 11.41, 17.47], [1.51, 7.96, 18.18], [4.5, 7.96, 18.18], [3.0, 13.55, 18.35], [4.5, 11.23, 18.53], [1.51, 11.23, 18.53], [0.0, 15.7, 19.24], [5.98, 13.99, 19.89], [3.01, 9.67, 20.21], [0.03, 9.05, 20.61], [2.97, 12.29, 20.85], [0.02, 11.75, 21.03], [2.89, 15.25, 21.13], [3.01, 13.68, 22.06], [4.4, 10.27, 23.03], [1.41, 10.1, 23.24], [5.77, 7.89, 23.12], [1.44, 13.51, 23.01], [4.68, 13.57, 22.87], [2.97, 10.11, 24.19], [3.43, 8.35, 24.88], [5.94, 12.14, 24.47], [3.07, 11.88, 24.97], [4.6, 10.22, 38.13], [3.09, 8.64, 36.66], [4.59, 10.22, 35.0], [3.09, 8.64, 33.42], [4.6, 10.22, 31.8], [3.1, 8.64, 30.22], [4.57, 10.19, 28.54], [3.07, 11.68, 26.91], [4.6, 7.05, 38.13], [3.09, 5.47, 36.66], [4.59, 7.06, 35.0], [3.09, 5.47, 33.42], [4.6, 7.06, 31.8], [3.1, 5.46, 30.2], [4.56, 7.08, 28.56], [3.08, 8.61, 26.78], [4.6, 3.89, 38.13], [3.09, 2.31, 36.66], [4.59, 3.89, 35.0], [3.09, 2.31, 33.42], [4.59, 3.89, 31.8], [3.09, 2.32, 30.2], [4.64, 3.9, 28.56], [3.1, 5.15, 26.91], [4.6, 0.72, 38.13], [3.09, 14.97, 36.66], [4.59, 0.72, 35.0], [3.09, 14.97, 33.42], [4.59, 0.71, 31.8], [3.09, 14.96, 30.22], [4.56, 0.69, 28.62], [3.09, 2.36, 26.94], [4.6, 13.39, 38.13], [3.09, 11.81, 36.66], [4.59, 13.39, 35.0], [3.09, 11.8, 33.42], [4.59, 13.38, 31.79], [3.11, 11.82, 30.2], [4.55, 13.42, 28.43], [2.98, 15.48, 26.58], [1.6, 10.22, 38.13], [0.09, 8.64, 36.66], [1.59, 10.22, 35.0], [0.09, 8.64, 33.42], [1.59, 10.23, 31.8], [0.09, 8.64, 30.2], [1.62, 10.22, 28.64], [0.1, 11.76, 27.26], [1.6, 7.05, 38.13], [0.09, 5.47, 36.66], [1.59, 7.06, 35.0], [0.09, 5.47, 33.42], [1.59, 7.05, 31.8], [0.09, 5.48, 30.22], [1.64, 7.05, 28.61], [0.42, 8.64, 27.06], [1.6, 3.89, 38.13], [0.09, 2.31, 36.66], [1.59, 3.89, 35.0], [0.09, 2.31, 33.42], [1.59, 3.89, 31.8], [0.08, 2.3, 30.23], [1.56, 3.9, 28.58], [0.07, 5.73, 27.15], [1.6, 0.72, 38.13], [0.09, 14.97, 36.66], [1.59, 0.72, 35.0], [0.09, 14.97, 33.42], [1.59, 0.72, 31.81], [0.08, 14.94, 30.19], [1.6, 0.72, 28.66], [0.03, 1.99, 27.11], [1.6, 13.39, 38.13], [0.09, 11.81, 36.66], [1.59, 13.39, 35.0], [0.09, 11.8, 33.42], [1.59, 13.38, 31.79], [0.08, 11.81, 30.23], [1.63, 13.4, 28.52], [0.31, 15.03, 27.06]], "relaxed_positions_A": [[5.46, 5.89, 6.67], [3.14, 4.95, 7.25], [5.46, 0.85, 7.64], [5.96, 7.05, 8.01], [1.66, 3.4, 8.84], [4.47, 3.59, 8.97], [3.26, 1.13, 9.12], [4.79, 6.67, 9.42], [1.79, 6.82, 8.47], [0.08, 3.26, 9.82], [5.94, 1.65, 10.72], [3.02, 5.16, 10.86], [0.24, 4.55, 11.14], [2.93, 7.82, 11.47], [6.0, 7.22, 11.83], [3.04, 2.88, 12.03], [3.0, 1.22, 12.79], [4.51, 5.68, 13.51], [1.5, 5.68, 13.51], [0.0, 3.36, 13.68], [1.5, 1.04, 13.85], [4.51, 1.04, 13.85], [3.0, 5.5, 14.56], [3.0, 3.85, 15.37], [6.01, 7.45, 15.54], [3.0, 6.83, 15.85], [0.0, 2.17, 16.18], [3.0, 1.55, 16.49], [6.01, 5.15, 16.66], [0.0, 3.49, 17.47], [1.51, 0.05, 18.18], [4.5, 0.05, 18.18], [3.0, 5.64, 18.35], [4.5, 3.31, 18.53], [1.51, 3.31, 18.53], [0.0, 7.78, 19.24], [0.06, 6.06, 19.88], [3.02, 1.79, 20.23], [5.96, 1.16, 20.6], [2.99, 4.4, 20.85], [6.02, 3.86, 21.11], [3.29, 7.36, 21.3], [3.03, 5.74, 22.13], [4.64, 2.21, 23.24], [1.67, 2.24, 23.17], [0.17, 15.84, 23.06], [1.38, 5.68, 22.97], [4.57, 5.46, 23.1], [3.14, 1.88, 24.26], [3.11, 15.8, 24.58], [0.18, 4.02, 24.56], [3.03, 3.72, 25.33], [5.46, 13.81, 6.67], [3.14, 12.86, 7.25], [5.46, 8.77, 7.64], [5.96, 14.97, 8.01], [1.66, 11.31, 8.84], [4.47, 11.51, 8.97], [3.26, 9.05, 9.12], [4.79, 14.59, 9.42], [1.79, 14.74, 8.47], [0.08, 11.17, 9.82], [5.94, 9.57, 10.72], [3.02, 13.07, 10.86], [0.24, 12.46, 11.14], [2.93, 15.74, 11.47], [6.0, 15.13, 11.83], [3.04, 10.8, 12.03], [3.0, 9.13, 12.79], [4.51, 13.6, 13.51], [1.5, 13.6, 13.51], [0.0, 11.28, 13.68], [1.5, 8.95, 13.85], [4.51, 8.95, 13.85], [3.0, 13.42, 14.56], [3.0, 11.77, 15.37], [6.01, 15.37, 15.54], [3.0, 14.74, 15.85], [0.0, 10.09, 16.18], [3.0, 9.46, 16.49], [6.01, 13.06, 16.66], [0.0, 11.41, 17.47], [1.51, 7.96, 18.18], [4.5, 7.96, 18.18], [3.0, 13.55, 18.35], [4.5, 11.23, 18.53], [1.51, 11.23, 18.53], [0.0, 15.7, 19.24], [5.95, 13.98, 19.86], [3.0, 9.68, 20.26], [0.06, 9.05, 20.6], [2.97, 12.3, 20.84], [0.01, 11.75, 21.06], [2.78, 15.24, 21.07], [3.0, 13.69, 22.04], [4.39, 10.29, 22.97], [1.42, 10.15, 23.15], [5.77, 7.89, 23.16], [1.44, 13.49, 23.01], [4.68, 13.63, 22.81], [2.96, 10.13, 24.15], [3.41, 8.39, 24.87], [5.87, 12.21, 24.47], [3.14, 11.89, 24.96], [4.6, 10.23, 38.13], [3.09, 8.65, 36.66], [4.59, 10.23, 35.01], [3.09, 8.65, 33.42], [4.59, 10.24, 31.8], [3.09, 8.66, 30.21], [4.59, 10.2, 28.55], [3.05, 11.57, 26.89], [4.6, 7.06, 38.13], [3.09, 5.48, 36.66], [4.59, 7.07, 35.01], [3.09, 5.48, 33.42], [4.59, 7.07, 31.81], [3.09, 5.47, 30.2], [4.55, 7.1, 28.57], [2.99, 8.72, 26.78], [4.6, 3.9, 38.13], [3.09, 2.32, 36.66], [4.59, 3.9, 35.01], [3.09, 2.32, 33.42], [4.59, 3.9, 31.8], [3.09, 2.33, 30.2], [4.63, 3.9, 28.58], [3.1, 5.14, 26.93], [4.6, 0.73, 38.13], [3.09, 14.98, 36.66], [4.59, 0.73, 35.01], [3.09, 14.98, 33.42], [4.59, 0.72, 31.81], [3.08, 14.97, 30.2], [4.57, 0.69, 28.64], [3.15, 2.4, 26.96], [4.6, 13.4, 38.13], [3.09, 11.82, 36.66], [4.59, 13.4, 35.01], [3.09, 11.81, 33.42], [4.59, 13.39, 31.79], [3.1, 11.82, 30.18], [4.56, 13.44, 28.46], [2.98, 15.51, 26.57], [1.59, 10.23, 38.13], [0.09, 8.65, 36.66], [1.59, 10.23, 35.01], [0.08, 8.65, 33.42], [1.59, 10.24, 31.81], [0.09, 8.65, 30.22], [1.59, 10.22, 28.65], [0.07, 11.82, 27.24], [1.59, 7.06, 38.13], [0.09, 5.48, 36.66], [1.59, 7.07, 35.01], [0.08, 5.48, 33.42], [1.59, 7.06, 31.8], [0.08, 5.5, 30.21], [1.64, 7.05, 28.59], [0.37, 8.55, 27.03], [1.59, 3.9, 38.13], [0.09, 2.32, 36.66], [1.59, 3.9, 35.01], [0.08, 2.32, 33.42], [1.58, 3.9, 31.81], [0.08, 2.31, 30.24], [1.56, 3.9, 28.58], [0.01, 5.79, 27.11], [1.59, 0.73, 38.13], [0.09, 14.98, 36.66], [1.59, 0.73, 35.01], [0.08, 14.98, 33.42], [1.58, 0.73, 31.81], [0.08, 14.95, 30.2], [1.61, 0.76, 28.65], [-0.08, 2.02, 27.1], [1.59, 13.4, 38.13], [0.09, 11.82, 36.66], [1.59, 13.4, 35.01], [0.08, 11.81, 33.42], [1.59, 13.39, 31.79], [0.08, 11.83, 30.22], [1.64, 13.41, 28.51], [0.32, 15.11, 27.07]], "largest_force_eV_per_A": 0.022}, "run_times": ["structure search with the learned potential PET-MAD and D3 (184 atoms): 490 s on 16 vCPUs (AMD EPYC).", "r²SCAN+rVV10 potentials and edges of a bulk crystal in our DFT code (13 atoms): 6 s on 16 vCPUs (AMD EPYC).", "HSE06 band edges of a bulk crystal in our DFT code (13 atoms): 11 s on 16 vCPUs (AMD EPYC).", "r²SCAN+rVV10 relaxation of a slab in our DFT code, 3 runs (80 to 184 atoms): 169 to 1,966 s each on 16 vCPUs (AMD EPYC, Intel Xeon).", "r²SCAN+rVV10 single point of a slab in our DFT code (184 atoms): 174 s on 60 vCPUs (AMD EPYC).", "r²SCAN+rVV10 single point of a slab in our DFT code, 2 runs (80 to 104 atoms): 78 to 98 s each on 16 vCPUs (AMD EPYC)."]}